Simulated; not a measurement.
{"material": "Fm-3m HfC(100) on P-1 Fe₃Al₂Si₃(001)", "family": "metals on semiconductors and insulators", "design": {"substrate": "Fe3Al2Si3", "film": "HfC", "fit": 1}, "method": "One abrupt interface between two stoichiometric slabs in vacuum, at 0 K, with the film strained to the substrate. Indices are on the axes of each space group's standard setting. Each crystal was relaxed beforehand in r²SCAN+rVV10 in VASP. The learned potential PET-MAD ranked its faces and endings, and with D3 chose the arrangement, and but for magnetic metals and some other magnets set the film's thinning and inner displacements and each slab's far face, which DFT holds as they are. r²SCAN+rVV10 in our DFT code (PAW, 480 eV, dipole correction) relaxed up to 6 Å on each side of the interface, and the same atoms of each slab alone, for up to three pairs of endings. The values are those of the pair with the highest work of separation less the cost of its two cuts, which is the potential's less what the bare slabs gain in DFT. Band edges are those of the unstrained bulk crystals in HSE06, plus any spin–orbit shift from r²SCAN in VASP, lined up by the atoms' potentials in each slab's middle, and followed to the interface along any field there.", "check_against_measurements": {"summary": "The barriers were compared with published measurements on 249 pairs, whatever face was measured and with a pair's two barriers related by its measured gap, and were 0.45 eV off for electrons and 0.53 for holes (root mean square), with the largest misses on wide gaps. Their differences between two substrates under one metal beat predicting none, though for electrons only narrowly without the gaps of over 5 eV, but those between two metals on one substrate didn't: they were 0.44 eV off against 0.38, though 70% of those measured at 0.2 eV or more had the right sign. The works were compared with those of 62 pairs, mostly from liquid drops on ceramics or glass and then raised by 28% (the median by which the solid metals' calculated surface energies exceed their liquids' measured surface tensions), and were 0.76 J/m² too high on average, most of all on nitrides, SiC and diamond, and their differences were worse than predicting none (1.04 against 0.54 J/m²). The dipole is unchecked. Where two metals' barriers were calculated to differ by 0.65 eV or more, the measured difference was typically a third of that, so a ranking of metals is the calculation's, and may not hold in real contacts. The 25 electron barriers that were calculated at 0.6 eV or less, with 1.5 eV or more for holes, were 0.5 eV too low on average. About a fifth of the library was added after this comparison: most of its magnets, ordered alloys and semimetals, every crystal of over 24 atoms, and those with Pr, Nd or a noble gas. Eleven electron barriers with those metals, seven of them Cr's, were then 0.77 eV off, or 0.43 without Cr on BN, which was 2.2 eV too low. Three more were stopped unfinished.", "properties": {"electron barrier": {"bar": "missed, with an error in a change of substrate of 0.63 eV, against a bar of 0.40 and 1.31 for predicting no change", "least_change_taken_as_resolved": "0.65 eV"}, "hole barrier": {"bar": "missed, with an error in a change of substrate of 0.80 eV, against a bar of 0.40 and 1.71 for predicting no change", "least_change_taken_as_resolved": "0.8 eV"}}, "failed": {"a barrier's change between two metals on one substrate": "an error of 0.44 eV, against a bar of 0.40 and 0.38 for predicting no change", "work of separation": "an error in a change of 1.04 J/m², against a bar of 0.45 and 0.54 for predicting no change"}}, "warnings": ["Nothing tests how far the two crystals would react in time, or whether this interface could be grown. Other faces, endings or oxygen contents can give very different values."], "caution": "Some of these results are doubtful; see the notes after them.", "substrate": {"formula": "Fe3Al2Si3", "space_group": "P-1", "lattice_lengths_A": [4.556, 6.258, 7.379], "face": "(001)", "cells_in_the_ending": 1, "outer_planes_before_relaxing": "Al, Fe at 0.7 Å, Si at 1.1 Å, FeAl at 2.1 Å", "on_the_relaxed_bare_face": "each element's outermost atom lies at a depth of 0.0 Å for Al, 0.2 Å for Si and 0.6 Å for Fe", "hse06_gap_eV": 1.0, "r2scan_rvv10_gap_without_spin_orbit_coupling_eV": 0.41, "spin_orbit_coupling_included": false, "bare_ionisation_energy_eV": 4.63, "bare_electron_affinity_eV": 3.63}, "film": {"formula": "HfC", "space_group": "Fm-3m", "lattice_lengths_A": [4.632, 4.632, 4.632], "face": "(100)", "cells_in_the_ending": 1, "outer_planes_before_relaxing": "HfC, HfC at 2.3 Å", "on_the_relaxed_bare_face": "each element's outermost atom lies at a depth of 0.0 Å for C and 0.1 Å for Hf", "note": "The lattice lengths are the unstrained crystal's, and the bare levels the strained film's.", "bare_work_function_eV": 4.18}, "fit": "8 cells of HfC(100) on 3 of Fe₃Al₂Si₃(001), with [001] along [100], in 84.1 Å² and 272 atoms; the film is strained by +2.0% and −4.0% in the plane and +0.4% along its normal", "values": {"electron_barrier_eV": 0.86, "hole_barrier_eV": 0.14, "work_of_separation_J_per_m2": 2.88, "shortest_distance_across_A": 1.84, "interface_dipole_eV": -0.31}, "standard_errors": {"electron_barrier_eV": 0.2, "hole_barrier_eV": 0.2, "interface_dipole_eV": 0.2}, "definitions": {"electron_barrier_eV": "The substrate's conduction edge less the Fermi level.", "hole_barrier_eV": "The Fermi level less the substrate's valence edge.", "work_of_separation_J_per_m2": "The energy to part the interface into two relaxed slabs, with the film still strained.", "shortest_distance_across_A": "The shortest distance between an atom of the substrate and one of the film.", "interface_dipole_eV": "How far joining raises the film's levels against the substrate's, from where a common vacuum level puts them.", "standard_errors": "Rough allowances for tied endings, a field in a slab, charge in r²SCAN's bands or a semimetal's gap on the k-mesh. They aren't statistical, and leave out the method's own error."}, "search": ["the learned potential PET-MAD, with D3's dispersion, relaxed 32 placings, and has a work of separation of 3.23 J/m² for this one", "Fe₃Al₂Si₃ ends, before relaxing and in one cell of its face, in Al, Fe at 0.7 Å, Si at 1.1 Å, FeAl at 2.1 Å", "HfC ends, before relaxing and in one cell of its face, in HfC, HfC at 2.3 Å"], "other_endings": [], "bonding": "shortest distance across 1.84 Å (C–Si, the film's atom first); contacts within 1.17 times their covalent radii and 0.7 Å of both atoms' shortest: C–Si 3.6 per nm² at 1.84–1.94 Å, C–Fe 2.4 per nm² at 1.91–2.02 Å, C–Al 3.6 per nm² at 2.06–2.09 Å, Hf–Fe 4.8 per nm² at 2.55–3.18 Å, Hf–Al 2.4 per nm² at 2.69–3.40 Å", "structure": {"cell_A": [[4.556, 0.0, 0.0], [1.089, 18.45, 0.0], [0.0, 0.0, 51.2]], "symbols": "Al Fe Si Fe Al Si Fe Si Si Fe Si Al Fe Si Fe Al Al Fe Si Fe Al Si Fe Si Si Fe Si Al Fe Si Fe Al Al Fe Si Fe Al Si Fe Si Si Fe Si Al Fe Si Fe Al Al Fe Si Fe Al Si Fe Si Si Fe Si Al Fe Si Fe Al Al Fe Si Fe Al Si Fe Si Si Fe Si Al Fe Si Fe Al Al Fe Si Fe Al Si Fe Si Si Fe Si Al Fe Si Fe Al Al Fe Si Fe Al Si Fe Si Si Fe Si Al Fe Si Fe Al Al Fe Si Fe Al Si Fe Si Si Fe Si Al Fe Si Fe Al Al Fe Si Fe Al Si Fe Si Si Fe Si Al Fe Si Fe Al Al Fe Si Fe Al Si Fe Si Si Fe Si Al Fe Si Fe Al Al Fe Si Fe Al Si Fe Si Si Fe Si Al Fe Si Fe Al Al Fe Si Fe Al Si Fe Si Si Fe Si Al Fe Si Fe Al Hf C Hf C Hf C Hf C Hf C Hf C Hf C Hf C Hf C Hf C Hf C Hf C Hf C Hf C Hf C Hf C Hf C Hf C Hf C Hf C Hf C Hf C Hf C Hf C Hf C Hf C Hf C Hf C Hf C Hf C Hf C Hf C Hf C Hf C Hf C Hf C Hf C Hf C Hf C Hf C", "substrate_atoms": 192, "positions_from_the_learned_potential_A": [[0.6, 2.81, 6.6], [2.88, 2.78, 7.09], [3.91, 4.8, 7.42], [1.71, 4.82, 8.16], [3.79, 1.0, 8.29], [1.63, 2.63, 8.96], [3.88, 3.54, 9.44], [0.48, 5.76, 9.7], [2.76, 5.31, 10.2], [0.54, 1.34, 10.56], [2.85, 2.23, 11.04], [0.5, 3.81, 11.51], [2.71, 0.07, 11.79], [0.49, 0.28, 12.6], [1.7, 2.21, 12.98], [2.57, 4.41, 13.03], [3.98, 2.45, 13.7], [0.3, 4.66, 13.75], [2.66, 0.44, 14.14], [0.44, 0.64, 14.95], [1.51, 3.07, 15.22], [3.73, 4.64, 15.73], [1.46, 5.51, 16.18], [3.78, 1.52, 16.55], [1.5, 1.13, 16.99], [2.66, 3.28, 17.35], [0.4, 4.16, 17.8], [2.62, 5.73, 18.31], [0.28, 2.01, 18.58], [2.62, 2.21, 19.4], [3.83, 4.14, 19.78], [1.3, 0.19, 19.83], [1.55, 4.38, 20.5], [3.58, 0.44, 20.55], [0.23, 2.37, 20.93], [2.57, 2.57, 21.74], [3.64, 5.0, 22.02], [2.45, 0.42, 22.53], [0.19, 1.29, 22.98], [1.35, 3.45, 23.34], [3.63, 3.06, 23.78], [4.79, 5.21, 24.15], [2.53, 6.09, 24.6], [1.34, 1.51, 25.11], [2.41, 3.94, 25.38], [4.75, 4.14, 26.19], [1.4, 6.07, 26.58], [3.42, 2.12, 26.63], [0.28, 0.16, 27.3], [1.15, 2.37, 27.35], [2.36, 4.3, 27.73], [4.69, 4.5, 28.57], [2.36, 0.73, 28.8], [4.51, 2.3, 29.22], [2.26, 3.19, 29.7], [3.5, 5.5, 30.11], [1.24, 5.0, 30.7], [3.55, 0.97, 30.92], [1.23, 1.75, 31.19], [3.65, 3.41, 31.53], [4.4, 5.84, 32.25], [4.28, 4.08, 33.67], [0.17, 1.88, 33.17], [2.41, 1.72, 33.32], [4.0, 8.96, 6.6], [1.72, 8.93, 7.09], [2.75, 10.94, 7.42], [5.11, 10.97, 8.16], [2.64, 7.15, 8.29], [5.03, 8.78, 8.96], [2.73, 9.69, 9.44], [3.88, 11.91, 9.7], [1.6, 11.46, 10.2], [3.94, 7.49, 10.56], [1.7, 8.38, 11.04], [3.9, 9.96, 11.51], [1.55, 6.22, 11.79], [3.89, 6.43, 12.6], [0.55, 8.36, 12.98], [1.42, 10.56, 13.03], [2.83, 8.6, 13.7], [3.7, 10.81, 13.75], [1.51, 6.59, 14.14], [3.84, 6.79, 14.95], [4.91, 9.22, 15.22], [2.57, 10.79, 15.73], [4.86, 11.66, 16.18], [2.62, 7.67, 16.55], [4.9, 7.28, 16.99], [1.51, 9.43, 17.35], [3.8, 10.31, 17.8], [1.46, 11.88, 18.31], [3.68, 8.16, 18.58], [1.46, 8.36, 19.4], [2.67, 10.29, 19.78], [4.7, 6.34, 19.83], [4.95, 10.53, 20.5], [2.42, 6.59, 20.55], [3.63, 8.52, 20.93], [1.41, 8.72, 21.74], [2.48, 11.15, 22.02], [1.3, 6.57, 22.53], [3.59, 7.44, 22.98], [4.75, 9.6, 23.34], [2.47, 9.21, 23.78], [3.63, 11.36, 24.15], [1.37, 12.24, 24.6], [4.74, 7.66, 25.11], [1.25, 10.09, 25.38], [3.59, 10.29, 26.19], [4.8, 12.22, 26.58], [2.27, 8.27, 26.63], [3.68, 6.31, 27.3], [4.55, 8.52, 27.35], [1.2, 10.45, 27.73], [3.55, 10.67, 28.58], [1.21, 6.92, 28.83], [3.44, 8.51, 29.33], [1.18, 9.42, 29.79], [2.33, 11.61, 30.17], [4.63, 11.18, 30.71], [2.39, 7.2, 30.95], [4.77, 8.04, 31.4], [2.56, 9.52, 31.87], [3.28, 12.13, 32.2], [1.92, 11.09, 33.59], [3.84, 8.16, 33.41], [2.03, 6.36, 33.3], [2.85, 15.11, 6.6], [5.12, 15.08, 7.09], [1.59, 17.09, 7.42], [3.96, 17.12, 8.16], [1.48, 13.3, 8.29], [3.87, 14.93, 8.96], [1.57, 15.84, 9.44], [2.72, 18.06, 9.7], [5.0, 17.61, 10.2], [2.78, 13.64, 10.56], [5.1, 14.53, 11.04], [2.75, 16.11, 11.51], [4.95, 12.37, 11.79], [2.74, 12.58, 12.6], [3.95, 14.51, 12.98], [4.82, 16.71, 13.03], [1.67, 14.75, 13.7], [2.54, 16.96, 13.75], [4.91, 12.74, 14.14], [2.69, 12.94, 14.95], [3.76, 15.37, 15.22], [1.41, 16.94, 15.73], [3.71, 17.81, 16.18], [1.47, 13.82, 16.55], [3.75, 13.43, 16.99], [4.91, 15.58, 17.35], [2.65, 16.46, 17.8], [4.86, 18.03, 18.31], [2.53, 14.31, 18.58], [4.86, 14.51, 19.4], [1.52, 16.44, 19.78], [3.54, 12.49, 19.83], [3.8, 16.68, 20.5], [1.27, 12.74, 20.55], [2.48, 14.67, 20.93], [4.81, 14.87, 21.74], [1.33, 17.3, 22.02], [4.7, 12.72, 22.53], [2.43, 13.59, 22.98], [3.59, 15.75, 23.34], [1.32, 15.36, 23.78], [2.48, 17.51, 24.15], [4.77, 18.39, 24.6], [3.59, 13.81, 25.11], [4.65, 16.24, 25.38], [2.43, 16.44, 26.19], [3.64, 18.37, 26.58], [1.11, 14.42, 26.63], [2.52, 12.46, 27.3], [3.39, 14.67, 27.35], [4.6, 16.6, 27.73], [2.4, 16.8, 28.55], [4.6, 13.06, 28.84], [2.24, 14.65, 29.3], [4.56, 15.53, 29.73], [1.19, 17.64, 30.16], [3.46, 17.24, 30.62], [1.21, 13.4, 30.96], [3.45, 14.27, 31.36], [5.47, 15.84, 32.03], [2.29, 18.08, 32.27], [4.81, 18.09, 33.39], [2.54, 14.91, 33.36], [4.93, 13.42, 33.38], [3.88, 1.69, 44.52], [1.61, 1.69, 44.6], [1.61, 1.69, 42.25], [3.88, 1.69, 42.31], [3.88, 1.69, 39.97], [1.61, 1.69, 39.97], [1.58, 1.66, 37.71], [3.87, 1.68, 37.7], [3.87, 1.7, 35.56], [1.56, 1.72, 35.21], [4.16, 6.3, 44.52], [1.88, 6.3, 44.6], [1.88, 6.3, 42.25], [4.16, 6.3, 42.31], [4.16, 6.3, 39.97], [1.88, 6.3, 39.97], [1.88, 6.33, 37.68], [4.16, 6.32, 37.65], [4.17, 6.3, 35.37], [1.88, 6.28, 35.37], [1.74, 4.0, 44.52], [4.02, 4.0, 44.6], [4.02, 4.0, 42.25], [1.74, 4.0, 42.31], [1.74, 4.0, 39.97], [4.02, 4.0, 39.97], [4.02, 4.03, 37.72], [1.74, 3.99, 37.67], [1.76, 4.01, 35.5], [4.02, 4.03, 35.5], [4.43, 10.91, 44.52], [2.15, 10.92, 44.6], [2.15, 10.92, 42.25], [4.43, 10.91, 42.31], [4.43, 10.92, 39.97], [2.15, 10.92, 39.97], [2.14, 10.91, 37.67], [4.42, 10.91, 37.61], [4.39, 10.93, 35.35], [2.13, 10.91, 35.41], [2.01, 8.61, 44.52], [4.29, 8.61, 44.6], [4.29, 8.61, 42.25], [2.01, 8.61, 42.31], [2.01, 8.61, 39.97], [4.29, 8.61, 39.97], [4.27, 8.61, 37.64], [2.0, 8.61, 37.61], [1.96, 8.6, 35.35], [4.25, 8.61, 35.22], [4.7, 15.53, 44.52], [2.42, 15.53, 44.6], [2.42, 15.53, 42.25], [4.7, 15.53, 42.31], [4.7, 15.53, 39.97], [2.42, 15.53, 39.97], [2.44, 15.54, 37.63], [4.72, 15.53, 37.61], [4.74, 15.52, 35.36], [2.47, 15.52, 35.25], [2.29, 13.22, 44.52], [4.56, 13.22, 44.6], [4.56, 13.22, 42.25], [2.29, 13.22, 42.31], [2.29, 13.22, 39.97], [4.56, 13.22, 39.97], [4.59, 13.23, 37.67], [2.31, 13.23, 37.66], [2.35, 13.23, 35.44], [4.63, 13.22, 35.4], [2.56, 17.83, 44.52], [4.84, 17.83, 44.6], [4.84, 17.83, 42.25], [2.56, 17.83, 42.31], [2.56, 17.83, 39.97], [4.84, 17.84, 39.97], [4.83, 17.81, 37.65], [2.55, 17.84, 37.58], [2.54, 17.83, 35.22], [4.81, 17.81, 35.32]], "relaxed_positions_A": [[0.6, 2.81, 6.6], [2.88, 2.78, 7.09], [3.91, 4.8, 7.42], [1.71, 4.82, 8.16], [3.79, 1.0, 8.29], [1.63, 2.63, 8.96], [3.88, 3.54, 9.44], [0.48, 5.76, 9.7], [2.76, 5.31, 10.2], [0.54, 1.34, 10.56], [2.85, 2.23, 11.04], [0.5, 3.81, 11.51], [2.71, 0.07, 11.79], [0.49, 0.28, 12.6], [1.7, 2.21, 12.98], [2.57, 4.41, 13.03], [3.98, 2.45, 13.7], [0.3, 4.66, 13.75], [2.66, 0.44, 14.14], [0.44, 0.64, 14.95], [1.51, 3.07, 15.22], [3.73, 4.64, 15.73], [1.46, 5.51, 16.18], [3.78, 1.52, 16.55], [1.5, 1.13, 16.99], [2.66, 3.28, 17.35], [0.4, 4.16, 17.8], [2.62, 5.73, 18.31], [0.28, 2.01, 18.58], [2.62, 2.21, 19.4], [3.83, 4.14, 19.78], [1.3, 0.19, 19.83], [1.55, 4.38, 20.5], [3.58, 0.44, 20.55], [0.23, 2.37, 20.93], [2.57, 2.57, 21.74], [3.64, 5.0, 22.02], [2.45, 0.42, 22.53], [0.19, 1.29, 22.98], [1.35, 3.45, 23.34], [3.63, 3.06, 23.78], [4.79, 5.21, 24.15], [2.53, 6.09, 24.6], [1.34, 1.51, 25.11], [2.41, 3.94, 25.38], [4.75, 4.14, 26.19], [1.4, 6.07, 26.58], [3.42, 2.12, 26.63], [0.28, 0.16, 27.3], [1.15, 2.37, 27.35], [2.36, 4.3, 27.73], [4.69, 4.5, 28.56], [2.36, 0.72, 28.81], [4.53, 2.3, 29.22], [2.28, 3.2, 29.71], [3.5, 5.46, 30.12], [1.24, 5.01, 30.71], [3.56, 0.94, 30.92], [1.25, 1.72, 31.19], [3.72, 3.37, 31.52], [4.38, 5.8, 32.26], [4.27, 4.08, 33.68], [0.14, 1.9, 33.17], [2.38, 1.68, 33.32], [4.0, 8.96, 6.6], [1.72, 8.93, 7.09], [2.75, 10.94, 7.42], [5.11, 10.97, 8.16], [2.64, 7.15, 8.29], [5.03, 8.78, 8.96], [2.73, 9.69, 9.44], [3.88, 11.91, 9.7], [1.6, 11.46, 10.2], [3.94, 7.49, 10.56], [1.7, 8.38, 11.04], [3.9, 9.96, 11.51], [1.55, 6.22, 11.79], [3.89, 6.43, 12.6], [0.55, 8.36, 12.98], [1.42, 10.56, 13.03], [2.83, 8.6, 13.7], [3.7, 10.81, 13.75], [1.51, 6.59, 14.14], [3.84, 6.79, 14.95], [4.91, 9.22, 15.22], [2.57, 10.79, 15.73], [4.86, 11.66, 16.18], [2.62, 7.67, 16.55], [4.9, 7.28, 16.99], [1.51, 9.43, 17.35], [3.8, 10.31, 17.8], [1.46, 11.88, 18.31], [3.68, 8.16, 18.58], [1.46, 8.36, 19.4], [2.67, 10.29, 19.78], [4.7, 6.34, 19.83], [4.95, 10.53, 20.5], [2.42, 6.59, 20.55], [3.63, 8.52, 20.93], [1.41, 8.72, 21.74], [2.48, 11.15, 22.02], [1.3, 6.57, 22.53], [3.59, 7.44, 22.98], [4.75, 9.6, 23.34], [2.47, 9.21, 23.78], [3.63, 11.36, 24.15], [1.37, 12.24, 24.6], [4.74, 7.66, 25.11], [1.25, 10.09, 25.38], [3.59, 10.29, 26.19], [4.8, 12.22, 26.58], [2.27, 8.27, 26.63], [3.68, 6.31, 27.3], [4.55, 8.52, 27.35], [1.2, 10.45, 27.73], [3.55, 10.67, 28.58], [1.21, 6.92, 28.83], [3.44, 8.52, 29.33], [1.18, 9.39, 29.79], [2.32, 11.54, 30.21], [4.61, 11.16, 30.69], [2.4, 7.17, 30.95], [4.74, 8.0, 31.38], [2.48, 9.45, 31.93], [3.29, 12.08, 32.24], [1.89, 11.08, 33.62], [3.9, 8.19, 33.42], [2.02, 6.42, 33.32], [2.85, 15.11, 6.6], [5.12, 15.08, 7.09], [1.59, 17.09, 7.42], [3.96, 17.12, 8.16], [1.48, 13.3, 8.29], [3.87, 14.93, 8.96], [1.57, 15.84, 9.44], [2.72, 18.06, 9.7], [5.0, 17.61, 10.2], [2.78, 13.64, 10.56], [5.1, 14.53, 11.04], [2.75, 16.11, 11.51], [4.95, 12.37, 11.79], [2.74, 12.58, 12.6], [3.95, 14.51, 12.98], [4.82, 16.71, 13.03], [1.67, 14.75, 13.7], [2.54, 16.96, 13.75], [4.91, 12.74, 14.14], [2.69, 12.94, 14.95], [3.76, 15.37, 15.22], [1.41, 16.94, 15.73], [3.71, 17.81, 16.18], [1.47, 13.82, 16.55], [3.75, 13.43, 16.99], [4.91, 15.58, 17.35], [2.65, 16.46, 17.8], [4.86, 18.03, 18.31], [2.53, 14.31, 18.58], [4.86, 14.51, 19.4], [1.52, 16.44, 19.78], [3.54, 12.49, 19.83], [3.8, 16.68, 20.5], [1.27, 12.74, 20.55], [2.48, 14.67, 20.93], [4.81, 14.87, 21.74], [1.33, 17.3, 22.02], [4.7, 12.72, 22.53], [2.43, 13.59, 22.98], [3.59, 15.75, 23.34], [1.32, 15.36, 23.78], [2.48, 17.51, 24.15], [4.77, 18.39, 24.6], [3.59, 13.81, 25.11], [4.65, 16.24, 25.38], [2.43, 16.44, 26.19], [3.64, 18.37, 26.58], [1.11, 14.42, 26.63], [2.52, 12.46, 27.3], [3.39, 14.67, 27.35], [4.6, 16.6, 27.73], [2.39, 16.79, 28.54], [4.6, 13.06, 28.84], [2.24, 14.65, 29.31], [4.55, 15.5, 29.74], [1.18, 17.59, 30.18], [3.45, 17.23, 30.61], [1.22, 13.35, 30.98], [3.45, 14.21, 31.37], [5.42, 15.82, 32.07], [2.26, 18.07, 32.25], [4.82, 18.1, 33.41], [2.52, 14.81, 33.36], [4.9, 13.43, 33.41], [3.87, 1.69, 44.56], [1.6, 1.7, 44.64], [1.6, 1.7, 42.3], [3.87, 1.69, 42.35], [3.87, 1.7, 40.02], [1.6, 1.7, 40.02], [1.58, 1.67, 37.75], [3.87, 1.69, 37.72], [3.86, 1.72, 35.56], [1.56, 1.72, 35.24], [4.15, 6.31, 44.56], [1.87, 6.31, 44.64], [1.87, 6.31, 42.3], [4.15, 6.31, 42.35], [4.15, 6.31, 40.02], [1.87, 6.31, 40.02], [1.87, 6.34, 37.71], [4.15, 6.33, 37.69], [4.15, 6.32, 35.39], [1.86, 6.29, 35.39], [1.73, 4.0, 44.56], [4.01, 4.0, 44.64], [4.01, 4.0, 42.3], [1.73, 4.0, 42.35], [1.73, 4.0, 40.02], [4.01, 4.0, 40.02], [4.02, 4.03, 37.75], [1.73, 4.0, 37.69], [1.75, 4.02, 35.52], [4.0, 4.03, 35.51], [4.42, 10.92, 44.56], [2.14, 10.92, 44.64], [2.14, 10.92, 42.3], [4.42, 10.92, 42.35], [4.42, 10.92, 40.02], [2.14, 10.92, 40.02], [2.13, 10.91, 37.71], [4.41, 10.92, 37.66], [4.37, 10.93, 35.41], [2.11, 10.92, 35.44], [2.0, 8.61, 44.56], [4.28, 8.61, 44.64], [4.28, 8.61, 42.3], [2.0, 8.61, 42.35], [2.01, 8.61, 40.02], [4.28, 8.62, 40.02], [4.26, 8.61, 37.7], [1.99, 8.62, 37.65], [1.95, 8.61, 35.38], [4.23, 8.62, 35.26], [4.69, 15.53, 44.56], [2.41, 15.53, 44.64], [2.41, 15.53, 42.3], [4.69, 15.53, 42.35], [4.69, 15.53, 40.02], [2.41, 15.53, 40.02], [2.43, 15.54, 37.69], [4.71, 15.54, 37.64], [4.73, 15.52, 35.39], [2.46, 15.51, 35.26], [2.28, 13.23, 44.56], [4.55, 13.23, 44.64], [4.56, 13.23, 42.3], [2.28, 13.23, 42.35], [2.28, 13.23, 40.02], [4.56, 13.23, 40.02], [4.57, 13.23, 37.71], [2.3, 13.23, 37.7], [2.34, 13.24, 35.47], [4.61, 13.21, 35.44], [2.55, 17.84, 44.56], [4.83, 17.84, 44.64], [4.83, 17.84, 42.3], [2.55, 17.84, 42.35], [2.55, 17.84, 40.02], [4.83, 17.84, 40.02], [4.83, 17.82, 37.68], [2.55, 17.84, 37.62], [2.54, 17.83, 35.26], [4.82, 17.81, 35.33]], "largest_force_eV_per_A": 0.061}, "notes_on_the_results": {"known_limit": "Against measurements of liquid metals on crystals with a gap, this method's works of separation did worse than predicting no change. They are those of ideal, clean faces, and can be many times the measured ones, above all on diamond, SiC and nitrides. ", "warnings": ["Alone, the slab of Fe₃Al₂Si₃ has states deep in its gap, as a face that isn't fully reconstructed does. Its bare levels, the dipole and the work may therefore be far from a real surface's, and so may the line-up where the crystals hardly bond.", "The Fermi level has reached r²SCAN's own valence band, whose carriers hold it back, so the barriers are less sure. The edges are read just behind the relaxed atoms.", "The joined cell has rearranged, moving an atom of Si in Fe₃Al₂Si₃ by 2.9 Å, and another search could end elsewhere.", "The crystals have begun to react or mix, and the values include that. These atoms have lost at least half of their shortest bonds to their own crystal, and are bonded to the other: 1 Si of Fe₃Al₂Si₃ (from Fe to C).", "Alone, the slab of Fe₃Al₂Si₃ has rearranged, moving an atom of Si by 3.0 Å, much as in the joined cell. Its bare levels are that slab's, and the work is measured against it."]}, "run_times": ["structure search with the learned potential PET-MAD and D3 (272 atoms): 734 s on 16 vCPUs (AMD EPYC).", "r²SCAN+rVV10 potentials and edges of a bulk crystal in our DFT code (16 atoms): 7 s on 16 vCPUs (AMD EPYC).", "HSE06 band edges of a bulk crystal in our DFT code (16 atoms): 9 s on 16 vCPUs (AMD EPYC).", "r²SCAN+rVV10 relaxation of a slab in our DFT code, 3 runs (80 to 272 atoms): 201 to 2,630 s each on 16 vCPUs (Intel Xeon).", "r²SCAN+rVV10 single point of a slab in our DFT code (272 atoms): 669 s on 60 vCPUs (AMD EPYC).", "r²SCAN+rVV10 single point of a slab in our DFT code, 2 runs (80 to 192 atoms): 137 to 558 s each on 16 vCPUs (Intel Xeon)."]}